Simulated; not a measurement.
{"material": "Fm-3m Ir(110) on F-43m BAs(110)", "family": "metals on semiconductors and insulators", "design": {"substrate": "BAs", "film": "Ir", "fit": 1}, "method": "One abrupt interface between two stoichiometric slabs in vacuum, at 0 K, with the film strained to the substrate. Indices are on the axes of each space group's standard setting. Each crystal was relaxed beforehand in r²SCAN+rVV10 in VASP. The learned potential PET-MAD ranked its faces and endings, and with D3 chose the arrangement, and but for magnetic metals and some other magnets set the film's thinning and inner displacements and each slab's far face, which DFT holds as they are. r²SCAN+rVV10 in our DFT code (PAW, 480 eV, dipole correction) relaxed up to 6 Å on each side of the interface, and the same atoms of each slab alone, for up to three pairs of endings. The values are those of the pair with the highest work of separation less the cost of its two cuts, which is the potential's less what the bare slabs gain in DFT. Band edges are those of the unstrained bulk crystals in HSE06, plus any spin–orbit shift from r²SCAN in VASP, lined up by the atoms' potentials in each slab's middle, and followed to the interface along any field there.", "check_against_measurements": {"summary": "The barriers were compared with published measurements on 249 pairs, whatever face was measured and with a pair's two barriers related by its measured gap, and were 0.45 eV off for electrons and 0.53 for holes (root mean square), with the largest misses on wide gaps. Their differences between two substrates under one metal beat predicting none, though for electrons only narrowly without the gaps of over 5 eV, but those between two metals on one substrate didn't: they were 0.44 eV off against 0.38, though 70% of those measured at 0.2 eV or more had the right sign. The works were compared with those of 62 pairs, mostly from liquid drops on ceramics or glass and then raised by 28% (the median by which the solid metals' calculated surface energies exceed their liquids' measured surface tensions), and were 0.76 J/m² too high on average, most of all on nitrides, SiC and diamond, and their differences were worse than predicting none (1.04 against 0.54 J/m²). The dipole is unchecked. Where two metals' barriers were calculated to differ by 0.65 eV or more, the measured difference was typically a third of that, so a ranking of metals is the calculation's, and may not hold in real contacts. The 25 electron barriers that were calculated at 0.6 eV or less, with 1.5 eV or more for holes, were 0.5 eV too low on average. About a fifth of the library was added after this comparison: most of its magnets, ordered alloys and semimetals, every crystal of over 24 atoms, and those with Pr, Nd or a noble gas. Eleven electron barriers with those metals, seven of them Cr's, were then 0.77 eV off, or 0.43 without Cr on BN, which was 2.2 eV too low. Three more were stopped unfinished.", "properties": {"electron barrier": {"bar": "missed, with an error in a change of substrate of 0.63 eV, against a bar of 0.40 and 1.31 for predicting no change", "least_change_taken_as_resolved": "0.65 eV"}, "hole barrier": {"bar": "missed, with an error in a change of substrate of 0.80 eV, against a bar of 0.40 and 1.71 for predicting no change", "least_change_taken_as_resolved": "0.8 eV"}}, "failed": {"a barrier's change between two metals on one substrate": "an error of 0.44 eV, against a bar of 0.40 and 0.38 for predicting no change", "work of separation": "an error in a change of 1.04 J/m², against a bar of 0.45 and 0.54 for predicting no change"}}, "known_limit": "Against measurements of liquid metals on crystals with a gap, this method's works of separation did worse than predicting no change. They are those of ideal, clean faces, and can be many times the measured ones, above all on diamond, SiC and nitrides. Our DFT code often warns that a k-mesh, which is shifted off Γ, lacks the crystal's symmetry. For 107 bulk crystals with that warning, the HSE06 gaps were within 0.1 eV of VASP's. Its effect on the slabs is untested.", "warnings": ["Nothing tests how far the two crystals would react in time, or whether this interface could be grown. Other faces, endings or oxygen contents can give very different values."], "caution": "Some of these results are doubtful; see the notes after them.", "substrate": {"formula": "BAs", "space_group": "F-43m", "lattice_lengths_A": [4.78, 4.78, 4.78], "face": "(110)", "cells_in_the_ending": 1, "outer_planes_before_relaxing": "BAs, BAs at 1.7 Å", "on_the_relaxed_bare_face": "each element's outermost atom lies at a depth of 0.0 Å for As and 0.5 Å for B", "hse06_gap_eV": 1.75, "r2scan_rvv10_gap_without_spin_orbit_coupling_eV": 1.34, "spin_orbit_coupling_included": true, "bare_ionisation_energy_eV": 5.45, "bare_electron_affinity_eV": 3.69}, "film": {"formula": "Ir", "space_group": "Fm-3m", "lattice_lengths_A": [3.833, 3.833, 3.833], "face": "(110)", "cells_in_the_ending": 1, "outer_planes_before_relaxing": "Ir, Ir at 1.4 Å, Ir at 2.7 Å", "note": "The lattice lengths are the unstrained crystal's, and the bare levels the strained film's.", "bare_work_function_eV": 4.95}, "fit": "3 cells of Ir(110) on 2 of BAs(110), with [1-1-2] along [001], in 32.3 Å² and 83 atoms; the film is strained by +1.8% and +1.8% in the plane and −0.7% along its normal", "values": {"electron_barrier_eV": 1.25, "hole_barrier_eV": 0.5, "work_of_separation_J_per_m2": 4.14, "shortest_distance_across_A": 2.03, "interface_dipole_eV": 0.0}, "standard_errors": {}, "definitions": {"electron_barrier_eV": "The substrate's conduction edge less the Fermi level.", "hole_barrier_eV": "The Fermi level less the substrate's valence edge.", "work_of_separation_J_per_m2": "The energy to part the interface into two relaxed slabs, with the film still strained.", "shortest_distance_across_A": "The shortest distance between an atom of the substrate and one of the film.", "interface_dipole_eV": "How far joining raises the film's levels against the substrate's, from where a common vacuum level puts them."}, "search": ["the learned potential PET-MAD, with D3's dispersion, relaxed 32 placings, and has a work of separation of 3.85 J/m² for this one", "BAs ends, before relaxing and in one cell of its face, in BAs, BAs at 1.7 Å"], "other_endings": [], "bonding": "shortest distance across 2.03 Å (Ir–B, the film's atom first); contacts within 1.17 times their covalent radii and 0.7 Å of both atoms' shortest: Ir–B 12.4 per nm² at 2.03–2.16 Å, Ir–As 21.7 per nm² at 2.36–2.75 Å", "structure": {"cell_A": [[0.0, 4.78, 0.0], [-6.761, 0.0, 0.0], [0.0, 0.0, 48.0]], "symbols": "B As B As B As B As B As B As B As B As B As B As B As B As B As B As B As B As B As B As B As B As B As B As B As B As B As B As B As B As Ir Ir Ir Ir Ir Ir Ir Ir Ir Ir Ir Ir Ir Ir Ir Ir Ir Ir Ir Ir Ir Ir Ir Ir Ir Ir Ir", "substrate_atoms": 56, "positions_from_the_learned_potential_A": [[-1.69, 2.12, 7.36], [-3.38, 1.12, 6.84], [-3.38, 4.78, 8.66], [-1.69, 3.61, 8.68], [-1.69, 2.38, 10.38], [-3.38, 1.19, 10.37], [-3.38, 0.0, 12.06], [-1.69, 3.59, 12.06], [-1.69, 2.39, 13.75], [-3.38, 1.2, 13.75], [-3.38, 0.0, 15.44], [-1.69, 3.59, 15.44], [-1.69, 2.39, 17.13], [-3.38, 1.2, 17.13], [-3.38, 4.78, 18.82], [-1.69, 3.59, 18.82], [-1.69, 2.39, 20.51], [-3.38, 1.2, 20.51], [-3.38, 0.0, 22.2], [-1.69, 3.59, 22.2], [-1.69, 2.39, 23.89], [-3.38, 1.2, 23.89], [-3.38, 4.74, 25.54], [-1.68, 3.59, 25.61], [-1.7, 2.33, 27.25], [-3.39, 1.18, 27.16], [-3.59, 0.4, 29.03], [-1.78, 2.75, 29.36], [-5.07, 2.12, 7.36], [-0.0, 1.12, 6.84], [-0.0, 4.78, 8.66], [-5.07, 3.61, 8.68], [-5.07, 2.38, 10.38], [-6.76, 1.19, 10.37], [0.0, 0.0, 12.06], [-5.07, 3.59, 12.06], [-5.07, 2.39, 13.75], [0.0, 1.2, 13.75], [0.0, 0.0, 15.44], [-5.07, 3.59, 15.44], [-5.07, 2.39, 17.13], [0.0, 1.2, 17.13], [0.0, 4.78, 18.82], [-5.07, 3.59, 18.82], [-5.07, 2.39, 20.51], [0.0, 1.2, 20.51], [0.0, 0.0, 22.2], [-5.07, 3.59, 22.2], [-5.07, 2.39, 23.89], [0.0, 1.2, 23.89], [-0.0, 0.0, 25.59], [-5.08, 3.6, 25.52], [-5.05, 2.4, 27.14], [-6.73, 1.19, 27.31], [-0.25, 0.27, 29.17], [-4.76, 3.46, 28.86], [-1.88, 0.34, 41.16], [-1.89, 2.73, 40.0], [-1.89, 0.34, 38.6], [-1.89, 2.73, 37.24], [-1.89, 0.34, 35.92], [-1.89, 2.73, 34.6], [-1.88, 0.35, 33.18], [-1.91, 2.74, 31.97], [-1.9, 0.34, 30.35], [-4.14, 1.93, 41.16], [-4.14, 4.32, 40.0], [-4.14, 1.93, 38.6], [-4.14, 4.32, 37.24], [-4.14, 1.93, 35.92], [-4.15, 4.32, 34.58], [-4.14, 1.93, 33.22], [-4.17, 4.32, 31.92], [-4.05, 1.89, 30.52], [-6.39, 3.52, 41.16], [-6.39, 1.14, 40.0], [-6.4, 3.53, 38.6], [-6.4, 1.14, 37.24], [-6.4, 3.53, 35.92], [-6.39, 1.14, 34.57], [-6.42, 3.5, 33.18], [-6.35, 1.14, 31.87], [-6.45, 3.59, 30.48]], "relaxed_positions_A": [[-1.69, 2.12, 7.36], [-3.38, 1.12, 6.84], [-3.38, 4.78, 8.66], [-1.69, 3.61, 8.68], [-1.69, 2.38, 10.38], [-3.38, 1.19, 10.37], [-3.38, 0.0, 12.06], [-1.69, 3.59, 12.06], [-1.69, 2.39, 13.75], [-3.38, 1.2, 13.75], [-3.38, 0.0, 15.44], [-1.69, 3.59, 15.44], [-1.69, 2.39, 17.13], [-3.38, 1.2, 17.13], [-3.38, 4.78, 18.82], [-1.69, 3.59, 18.82], [-1.69, 2.39, 20.51], [-3.38, 1.2, 20.51], [-3.38, 0.0, 22.2], [-1.69, 3.59, 22.2], [-1.69, 2.39, 23.89], [-3.38, 1.2, 23.89], [-3.38, 4.75, 25.54], [-1.68, 3.59, 25.62], [-1.7, 2.34, 27.27], [-3.39, 1.19, 27.17], [-3.6, 0.39, 29.04], [-1.76, 2.79, 29.37], [-5.07, 2.12, 7.36], [-0.0, 1.12, 6.84], [-0.0, 4.78, 8.66], [-5.07, 3.61, 8.68], [-5.07, 2.38, 10.38], [-6.76, 1.19, 10.37], [0.0, 0.0, 12.06], [-5.07, 3.59, 12.06], [-5.07, 2.39, 13.75], [0.0, 1.2, 13.75], [0.0, 0.0, 15.44], [-5.07, 3.59, 15.44], [-5.07, 2.39, 17.13], [0.0, 1.2, 17.13], [0.0, 4.78, 18.82], [-5.07, 3.59, 18.82], [-5.07, 2.39, 20.51], [0.0, 1.2, 20.51], [0.0, 0.0, 22.2], [-5.07, 3.59, 22.2], [-5.07, 2.39, 23.89], [0.0, 1.2, 23.89], [0.0, 0.0, 25.6], [-5.08, 3.6, 25.53], [-5.05, 2.4, 27.15], [-6.73, 1.2, 27.33], [-0.19, 0.33, 29.24], [-4.74, 3.46, 28.86], [-1.89, 0.32, 41.14], [-1.89, 2.71, 39.99], [-1.9, 0.32, 38.58], [-1.9, 2.71, 37.22], [-1.9, 0.32, 35.9], [-1.89, 2.71, 34.58], [-1.89, 0.33, 33.18], [-1.93, 2.73, 31.95], [-1.9, 0.33, 30.34], [-4.15, 1.91, 41.14], [-4.15, 4.3, 39.99], [-4.15, 1.91, 38.58], [-4.15, 4.3, 37.22], [-4.15, 1.91, 35.9], [-4.15, 4.3, 34.57], [-4.15, 1.91, 33.2], [-4.18, 4.29, 31.92], [-4.07, 1.87, 30.54], [-6.4, 3.5, 41.14], [-6.4, 1.11, 39.99], [-6.4, 3.51, 38.58], [-6.4, 1.11, 37.22], [-6.4, 3.5, 35.9], [-6.4, 1.12, 34.56], [-6.43, 3.49, 33.17], [-6.34, 1.11, 31.86], [-6.44, 3.56, 30.5]], "largest_force_eV_per_A": 0.057}, "notes_on_the_results": {"warnings": ["Alone, the slab of BAs has states deep in its gap, as a face that isn't fully reconstructed does. Its bare levels, the dipole and the work may therefore be far from a real surface's, and so may the line-up where the crystals hardly bond.", "The crystals have begun to react or mix, and the values include that. These atoms have lost at least half of their shortest bonds to their own crystal, and are bonded to the other: 1 As of BAs (from B to Ir) and 1 B of BAs (from As to Ir)."]}, "run_times": ["structure search with the learned potential PET-MAD and D3 (83 atoms): 189 s on 16 vCPUs (AMD EPYC).", "r²SCAN+rVV10 potentials and edges of a bulk crystal in our DFT code (2 atoms): 4 s on 16 vCPUs (AMD EPYC).", "HSE06 band edges of a bulk crystal in our DFT code (2 atoms): 8 s on 16 vCPUs (Intel Xeon).", "r²SCAN+rVV10 relaxation of a slab in our DFT code, 3 runs (27 to 83 atoms): 23 to 191 s each on 16 vCPUs (AMD EPYC).", "r²SCAN+rVV10 single point of a slab in our DFT code, 3 runs (27 to 83 atoms): 25 to 194 s each on 16 vCPUs (AMD EPYC, Intel Xeon)."]}